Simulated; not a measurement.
{"property": "nucleation of a metal on a surface: a small cluster, flat against heaped", "metal": "Rh", "atoms": 4, "substrate": "monolayer MoSe₂", "series": ["Rh clusters on monolayer MoSe₂, by the number of atoms", "Clusters of 4 atoms on monolayer MoSe₂, by the metal", "Clusters of 4 Rh atoms, by the substrate"], "slab": "It's one free-standing layer. Its cell has 48 atoms.", "method": "Plane-wave PAW DFT, with a dipole correction, a 2×2 k-mesh and 0.03 eV of Gaussian smearing, from which the energies are extrapolated to none. r²SCAN+rVV10 (cutoff 450 eV) chose the structures. PBEsol (420 eV) and rev-vdW-DF2 (420 eV) relaxed those again wherever they give a value, with no wider search. Each of these has its own lattice constant. HSE06+D3(BJ) (420 eV) gives single points on r²SCAN+rVV10's structures. In the DFT code each final energy had a search for lower electronic states with collinear spins, which doesn't try every magnetic order. There is no spin–orbit, zero-point or thermal term, and no vibrations were calculated. The free atom is in each method's lowest state, which needn't be the real atom's.", "search": "The learned potentials PET-MAD-S v1.6.0 and PET-OMat-S v1.0.0 (with D3) and a third one relaxed 450 random, grown and altered starts, and any that split or came within 4.3 Å of its periodic image was dropped. r²SCAN+rVV10 at 450 eV on a 1×1 k-mesh shifted off Γ began to relax 21 of their low structures, and went on with 5, of which 2 had the full settings. A potential also chose some of the relaxations' steps, but every structure here ends on DFT's own forces (at most 0.06 eV/Å, or 0.08 in the other relaxed methods).", "definitions": "A cluster is heaped if an atom sits on top of others, or stands over 1.2 Å above one and clearly further from the slab, so an upright one counts. Any other is called flat, and can be tilted, puckered or even three-dimensional. Either may be a saddle. One under which a bond of the slab has parted counts apart, as reacted. Reactions, alloying and defects weren't searched for. But for their difference, the energies are of the lower of flat and heaped, and a positive binding is a gain.", "known_errors": "This method missed our own marks against measurements. In r²SCAN+rVV10, dimers' binding on metals had a median error of 47% (0.09 eV; always guessing the measured median gives 34%), too strong in 6 of 14, with the right sign in 10 of 11 changes over 0.1 eV. Lone atoms' binding, nearly all on metals, had a median error of 26% (0.53 eV; always guessing the measured median gives 15%), too strong in 21 of 26, with the right sign in 48 of 62 changes over 0.1 eV. Whether the flat cluster of six is the lower gave the observed wetting in 50 of 59 pairs, and wrongly said 'wets' in 9 and 'does not wet' in 0, while guessing that metals alone are wetted gets 50. No nitride, silica or passivated face was among these. A search of twice the effort from another seed, on 25 random pairs of this sort, ended over 0.1 eV lower for 8 of 129 structures and as much higher for 1 (by at most 1.2 eV, or 11% of that one's binding against free atoms). It found 6 forms that the first hadn't, and missed 3. With a denser mesh (and a metal one layer thicker) or a wider sheet, the binding per atom of 12 clusters of four against free atoms moved by at most 0.09 eV (2%). Heaped less flat moved by at most 0.11 eV (10% of its mean size), but for one case whose new search missed the lowest heap, by 2.0 eV.", "doubts": ["Some of these results are doubtful; see the notes after them."], "note": "Its flat form's atoms differ in height by 0.8 Å, so that form isn't a level layer.", "energies_eV": {"heaped less flat, for the whole cluster (positive if flat is lower)": {"r²SCAN+rVV10": -0.78, "PBEsol": -0.69, "rev-vdW-DF2": -0.64, "HSE06+D3(BJ)": -0.66}, "binding per atom, against lone adatoms": {"r²SCAN+rVV10": 0.74, "PBEsol": 0.72, "rev-vdW-DF2": 0.74, "HSE06+D3(BJ)": 0.57}, "binding of the last atom, against a lone adatom": {"r²SCAN+rVV10": 1.57, "PBEsol": 1.38, "rev-vdW-DF2": 1.57}, "energy per atom over the bulk metal": {"r²SCAN+rVV10": 2.36, "PBEsol": 2.42, "rev-vdW-DF2": 2.37}, "binding per atom, against free atoms": {"r²SCAN+rVV10": 3.42, "PBEsol": 4.26, "rev-vdW-DF2": 3.74, "HSE06+D3(BJ)": 3.07}, "binding against two clusters, of 2 and 2 atoms": {"r²SCAN+rVV10": 1.88, "PBEsol": 1.68, "rev-vdW-DF2": 1.82, "HSE06+D3(BJ)": 1.47}}, "agreement_on_the_sign": {"heaped less flat, for the whole cluster (positive if flat is lower)": "all 4 methods agree", "binding per atom, against lone adatoms": "all 4 methods agree"}, "structures_in_r²SCAN+rVV10": {"surface_cell_ang": [[13.22, 0.0], [6.61, 11.44]], "flat": {"shape": "planar", "raised_atoms": 0, "distances_between_neighbours_ang": [2.44, 2.53, 2.53, 3.02], "each_atom's_nearest_in_the_slab_ang": ["Se 2.48", "Se 2.27, Se 2.40, Se 2.49", "Se 2.48", "Se 2.27, Se 2.40, Se 2.50"], "heights_over_the_clean_slab's_highest_atom_but_H_ang": [2.12, 1.29, 2.12, 1.29], "largest_move_of_a_slab_atom_but_H_ang": 0.21, "bader_charge_e": 0.17, "atoms'_Hirshfeld_moments_muB": [1.5, 0.3, 1.5, 0.3], "moment_of_the_cell_muB": 4.0, "highest_filled_and_lowest_empty_level_on_the_mesh_from_the_vacuum_eV": [-4.57, -4.16], "binding_within_the_cluster_lifted_off_and_frozen_eV": 7.47, "binding_of_that_frozen_cluster_to_the_slab_eV": 5.44, "distance_to_its_periodic_image_ang": 9.9, "atoms_from_its_middle_ang": ["Rh -1.22 1.19 0.41", "Rh -1.51 -1.19 -0.42", "Rh 1.22 1.18 0.42", "Rh 1.51 -1.19 -0.41"], "nearest_slab_atoms_ang": ["Se 0.00 -0.37 -1.90", "Se 3.42 -0.39 -1.64", "Se -3.42 -0.39 -1.63", "Se -1.65 2.39 -1.71", "Se 1.64 2.39 -1.71", "Se -1.66 -3.36 -1.64", "Se 1.65 -3.36 -1.64", "Mo -1.72 -1.43 -3.37", "Mo 1.71 -1.43 -3.37"]}, "heaped": {"shape": "three-dimensional", "raised_atoms": 1, "distances_between_neighbours_ang": [2.54, 2.54, 2.55, 2.8, 2.8, 2.85], "each_atom's_nearest_in_the_slab_ang": ["Se 2.31, Se 2.49, Se 2.50", "Se 2.31, Se 2.48, Se 2.49", "Se 3.59", "Se 2.31, Se 2.48, Se 2.49"], "heights_over_the_clean_slab's_highest_atom_but_H_ang": [1.36, 1.35, 3.31, 1.35], "largest_move_of_a_slab_atom_but_H_ang": 0.28, "bader_charge_e": 0.11, "atoms'_Hirshfeld_moments_muB": [0.6, 0.6, 1.6, 0.6], "moment_of_the_cell_muB": 4.0, "highest_filled_and_lowest_empty_level_on_the_mesh_from_the_vacuum_eV": [-4.4, -4.01], "binding_within_the_cluster_lifted_off_and_frozen_eV": 8.58, "binding_of_that_frozen_cluster_to_the_slab_eV": 5.11, "distance_to_its_periodic_image_ang": 10.4, "atoms_from_its_middle_ang": ["Rh 0.00 1.62 -0.48", "Rh -1.42 -0.80 -0.49", "Rh 0.00 -0.03 1.47", "Rh 1.42 -0.79 -0.49"], "nearest_slab_atoms_ang": ["Se 0.00 0.00 -2.13", "Se -3.37 0.03 -1.78", "Se 3.37 0.03 -1.78", "Se -1.67 -2.92 -1.78", "Se 1.67 -2.92 -1.78", "Se 1.69 2.90 -1.79", "Se -1.69 2.90 -1.79", "Mo -1.74 -0.99 -3.53", "Mo 1.74 -0.99 -3.53", "Mo 0.00 2.00 -3.54"]}}, "states_in_HSE06+D3(BJ)": {"flat": {"moment_of_the_cell_muB": 4.0, "highest_filled_and_lowest_empty_level_on_the_mesh_from_the_vacuum_eV": [-4.74, -3.69]}, "heaped": {"moment_of_the_cell_muB": 4.0, "highest_filled_and_lowest_empty_level_on_the_mesh_from_the_vacuum_eV": [-4.73, -3.63]}, "clean slab": {"band_edges_from_the_vacuum_on_a_3x3_mesh_through_Gamma_eV": [-5.72, -3.81]}, "D3's_part_of_heaped_less_flat_which_can_jump_with_coordination_eV": 0.08}, "lone_adatom": {"binding_against_the_free_atom_eV": {"r²SCAN+rVV10": 2.69, "PBEsol": 3.54, "rev-vdW-DF2": 3.0, "HSE06+D3(BJ)": 2.5}, "in_r²SCAN+rVV10": {"each_atom's_nearest_in_the_slab_ang": ["Se 2.35, Se 2.35, Se 2.37"], "heights_over_the_clean_slab's_highest_atom_but_H_ang": [1.23], "largest_move_of_a_slab_atom_but_H_ang": 0.18, "bader_charge_e": 0.1, "atoms'_Hirshfeld_moments_muB": [0.7], "moment_of_the_cell_muB": 1.0, "highest_filled_and_lowest_empty_level_on_the_mesh_from_the_vacuum_eV": [-4.92, -4.59]}}, "free_atom's_unpaired_electrons": {"r²SCAN+rVV10": 3.0, "PBEsol": 3.0, "rev-vdW-DF2": 3.0, "HSE06+D3(BJ)": 3.0}, "bulk_metal_cohesive_energy_eV": {"r²SCAN+rVV10": 5.79, "PBEsol": 6.68, "rev-vdW-DF2": 6.11}, "clean_slab_in_r²SCAN+rVV10": {"band_edges_from_the_vacuum_on_a_3x3_mesh_through_Gamma_eV": [-5.58, -4.01]}, "other_runs": "Those of the lone adatom, the clean slab and the other references are in this pair's record of two atoms, and each smaller cluster's in its own.", "notes_on_the_results": {"doubts": ["With 2 and 3 Rh a reacted structure lies lower in r²SCAN+rVV10, so the intact ones that the energies use are only metastable."]}, "run_times": ["relaxations with a learned potential, and not DFT, 5 runs (52 atoms): 1 to 13 s each on one shared H100.", "search for a cluster's structures on the learned potential PET-MAD-S v1.6.0 (52 atoms): 231 s on 8 vCPUs (Intel Xeon).", "search for a cluster's structures on the learned potential PET-OMat-S v1.0.0 (52 atoms): 157 s on 8 vCPUs (Intel Xeon).", "r²SCAN+rVV10 points of a first look at a cluster, in the DFT code, 10 runs (52 atoms): 176 to 789 s each on 8 vCPUs (AMD EPYC, AMD EPYC 9755, Intel Xeon).", "r²SCAN+rVV10 points of a first look at a cluster (first steps chosen on PET-MAD-S v1.6.0, corrected to them), in the DFT code, 5 runs (52 atoms): 278 to 862 s each on 8 vCPUs (AMD EPYC, AMD EPYC 9755, Intel Xeon).", "r²SCAN+rVV10 points of a first look at a cluster (first steps chosen on PET-OMat-S v1.0.0, corrected to them), in the DFT code, 6 runs (52 atoms): 200 to 557 s each on 8 vCPUs (AMD EPYC, AMD EPYC 9755, Intel Xeon).", "r²SCAN+rVV10 points that relax a cluster, in the DFT code, 3 runs (52 atoms): 116 to 584 s each on 8 vCPUs (AMD EPYC, AMD EPYC 9755, Intel Xeon).", "r²SCAN+rVV10 points that relax a cluster (first steps chosen on PET-MAD-S v1.6.0, corrected to them), in the DFT code, 2 runs (52 atoms): 275 to 538 s each on 8 vCPUs (AMD EPYC, Intel Xeon).", "r²SCAN+rVV10 points that relax a cluster, with the search for lower states, in the DFT code (52 atoms): 1,635 s on 16 vCPUs (Intel Xeon).", "r²SCAN+rVV10 points that relax a cluster, with the search for lower states (first steps chosen on PET-MAD-S v1.6.0, corrected to them), in the DFT code (52 atoms): 1,165 s on 16 vCPUs (Intel Xeon).", "PBEsol points that relax a cluster, with the search for lower states, in the DFT code (52 atoms): 2,047 s on 16 vCPUs (Intel Xeon).", "rev-vdW-DF2 points that relax a cluster, with the search for lower states, in the DFT code (52 atoms): 1,551 s on 16 vCPUs (Intel Xeon 6975P-C).", "HSE06+D3(BJ) single point of a cluster on its slab, with the search for lower states, in the DFT code, 2 runs (52 atoms): 4,187 to 4,366 s each on 32 vCPUs (AMD EPYC 9755, Intel Xeon).", "r²SCAN+rVV10 single points of a cluster lifted off its slab, with the search for lower states, in the DFT code, 2 runs (4 atoms): 367 to 539 s each on 8 vCPUs (AMD EPYC 9755).", "PBEsol points that relax a cluster, with the search for lower states (first steps chosen on PET-MAD-S v1.6.0, corrected to them), in the DFT code (52 atoms): 420 s on 16 vCPUs (Intel Xeon).", "rev-vdW-DF2 points that relax a cluster, with the search for lower states (first steps chosen on PET-MAD-S v1.6.0, corrected to them), in the DFT code (52 atoms): 382 s on 16 vCPUs (AMD EPYC)."]}